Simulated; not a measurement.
{"series": "On bare α-Fe₂O₃(01-12), MCl₄ converts the oxide: one Fe atom leaves with Cl ligands, and the rest of the reagent stays", "what_changes": "the central atom M", "about": "These values are gathered from the members' own records, and the series may have further members that aren't given here. A pair of members is compared in the methods that have both. The methods disagree on it if two put it in opposite orders, each by more than any stated margin, and it's otherwise too close to tell if one is within that margin. Signs are counted likewise. A percentage is null where the mean size is within the margin. Agreement between methods doesn't show that they're right.", "quantities": [{"quantity": "the energy of the conversion, in eV", "methods_and_checks": ["A model of a step in thermal atomic layer etching. Materials and reagents are varied systematically, so this pair needn't be a known or workable etch. Each value is the energy of its equation's right side less the left, so a large positive one is a very unfavourable step. What isn't in square brackets is a gas. Each gas is the one written molecule, though some would condense or form dimers, as those of Al and Ga do strongly. A conversion counts from the free reagent and the bare surface, so it includes the binding of all that stays. The merely adsorbed reagent may lie far lower, so a negative value doesn't show that the oxide is etched. Plane-wave PAW DFT, with no zero-point terms. Learned potentials proposed the structures, r²SCAN+rVV10 converged them, and any other method is a single point on those. RPBE has no dispersion term, so can put a state that dispersion binds, as it does a large adsorbed molecule, far too high. This sort of step hasn't been checked against measurements on surfaces. With two or more ligands on the atom, one search alone can miss a far lower form. "], "members": [{"member": "Si", "note": "[surface] + SiCl₄ → [converted surface, 1 Cl] + FeCl₃. By a learned potential, the surface with 1 Si in place of its Fe atom, and 1 Cl adsorbed is metastable by about 0.5 eV. HSE06-D3(BJ) is less sure here.", "r²SCAN+rVV10": -0.66, "HSE06-D3(BJ)": -1.21, "rev-vdW-DF2": -0.25, "RPBE": -0.43, "ωB97M-V": -1.0}, {"member": "Ti", "note": "[surface] + TiCl₄ → [converted surface, 1 Cl] + FeCl₃. HSE06-D3(BJ) is less sure here.", "r²SCAN+rVV10": -0.81, "HSE06-D3(BJ)": -1.23, "rev-vdW-DF2": -0.49, "RPBE": -0.44, "ωB97M-V": -1.12}], "agreement": {"margin": 0.03, "all methods but RPBE": {"on_each_member's_sign": {"agree": 2, "disagree": 0}, "on_each_pair's_order": {"agree": 0, "disagree": 0, "too_close_to_tell": 1}}, "all methods": {"on_each_member's_sign": {"agree": 2, "disagree": 0}, "on_each_pair's_order": {"agree": 0, "disagree": 0, "too_close_to_tell": 1}}, "HSE06-D3(BJ) against r²SCAN+rVV10": {"on_each_member's_sign": {"agree": 2, "disagree": 0}, "on_each_pair's_order": {"agree": 0, "disagree": 0, "too_close_to_tell": 1}, "mean_difference": -0.485, "mean_absolute_difference_as_percent_of_the_mean_size": 66.0, "mean_absolute_difference_in_changes_between_members_as_percent_of_their_mean_size": 86.7}, "rev-vdW-DF2 against r²SCAN+rVV10": {"on_each_member's_sign": {"agree": 2, "disagree": 0}, "on_each_pair's_order": {"agree": 1, "disagree": 0}, "mean_difference": 0.365, "mean_absolute_difference_as_percent_of_the_mean_size": 49.7, "mean_absolute_difference_in_changes_between_members_as_percent_of_their_mean_size": 60.0}, "ωB97M-V against r²SCAN+rVV10": {"on_each_member's_sign": {"agree": 2, "disagree": 0}, "on_each_pair's_order": {"agree": 1, "disagree": 0}, "mean_difference": -0.325, "mean_absolute_difference_as_percent_of_the_mean_size": 44.2, "mean_absolute_difference_in_changes_between_members_as_percent_of_their_mean_size": 20.0}, "RPBE against r²SCAN+rVV10": {"on_each_member's_sign": {"agree": 2, "disagree": 0}, "on_each_pair's_order": {"agree": 0, "disagree": 0, "too_close_to_tell": 1}, "mean_difference": 0.3, "mean_absolute_difference_as_percent_of_the_mean_size": 40.8, "mean_absolute_difference_in_changes_between_members_as_percent_of_their_mean_size": 93.3}}}]}